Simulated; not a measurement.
{"formula": "Ag6TeO6", "space_group": "R-3", "property": "infrared spectrum", "method": {"name": "r²SCAN, from the harmonic vibrations at Γ and the Born charges", "program": "dft", "known_error": "In our tests of r²SCAN on 200 measured infrared and Raman lines of 41 crystals, half of the frequencies were within 1.6% and nine in ten within 7%, soft ones worst, but no intensity was compared with a measurement."}, "notes": ["By symmetry, the optical modes are 6Ag + 6Eg, seen in Raman spectra alone; and 6Au + 6Eu, seen in infrared spectra alone.", "Only a few kinds of bond are examined in naming a mode's motion, so it may also stretch others.", "The lines are at their harmonic, transverse frequencies. Stability away from Γ wasn't calculated. Intensities are areas, averaged over directions and for a mole of the formula as it's written. A relative one has the largest as 100, and is null where symmetry forbids the line. Brackets give the direction of the field that is absorbed. Only the main shares of the kinetic energy are given.", "The values leave out spin–orbit coupling.", "The remaining notes are on the crystal's structure and ground state.", "r²SCAN puts Cu's and Ag's filled d levels too high, so such a compound's gap is typically 0.8 to 1.5 eV too narrow, and can close."], "caution": "Some of these results are doubtful; see the notes after them.", "values": {"infrared_active_lines": 12, "strongest_line_cm-1": 399, "its_intensity_km_per_mol": 1938, "total_intensity_km_per_mol": 5940, "highest_polar_longitudinal_frequency_cm-1": 599, "lines": [{"frequency_cm-1": 51, "symmetry": "Au (∥ c)", "relative_intensity": 5, "raman_active": false, "kinetic_energy": "Ag 75%"}, {"frequency_cm-1": 51, "symmetry": "Eg", "relative_intensity": null, "raman_active": true, "kinetic_energy": "Ag 100%"}, {"frequency_cm-1": 58, "symmetry": "Eu (⊥ c)", "relative_intensity": 3, "raman_active": false, "kinetic_energy": "Ag 82%"}, {"frequency_cm-1": 61, "symmetry": "Ag", "relative_intensity": null, "raman_active": true, "kinetic_energy": "Ag 100%"}, {"frequency_cm-1": 75, "symmetry": "Eu (⊥ c)", "relative_intensity": 1, "raman_active": false, "kinetic_energy": "Ag 95%"}, {"frequency_cm-1": 85, "symmetry": "Au (∥ c)", "relative_intensity": 0, "raman_active": false, "kinetic_energy": "Ag 98%"}, {"frequency_cm-1": 87, "symmetry": "Eg", "relative_intensity": null, "raman_active": true, "kinetic_energy": "Ag 77%, O 23%"}, {"frequency_cm-1": 109, "symmetry": "Ag", "relative_intensity": null, "raman_active": true, "kinetic_energy": "Ag 100%"}, {"frequency_cm-1": 111, "symmetry": "Eg", "relative_intensity": null, "raman_active": true, "kinetic_energy": "Ag 93%"}, {"frequency_cm-1": 112, "symmetry": "Ag", "relative_intensity": null, "raman_active": true, "kinetic_energy": "Ag 83%, O 17%"}, {"frequency_cm-1": 179, "symmetry": "Au (∥ c)", "relative_intensity": 3, "raman_active": false, "kinetic_energy": "Ag 42%, Te 39%, O 18%"}, {"frequency_cm-1": 223, "symmetry": "Eu (⊥ c)", "relative_intensity": 7, "raman_active": false, "kinetic_energy": "Te 46%, Ag 38%, O 15%"}, {"frequency_cm-1": 239, "symmetry": "Ag", "relative_intensity": null, "raman_active": true, "kinetic_energy": "O 89%"}, {"frequency_cm-1": 296, "symmetry": "Eg", "relative_intensity": null, "raman_active": true, "kinetic_energy": "O 73%, Ag 27%"}, {"frequency_cm-1": 331, "symmetry": "Au (∥ c)", "relative_intensity": 0, "raman_active": false, "kinetic_energy": "O 90%"}, {"frequency_cm-1": 350, "symmetry": "Eu (⊥ c)", "relative_intensity": 1, "raman_active": false, "kinetic_energy": "O 96%"}, {"frequency_cm-1": 399, "symmetry": "Eu (⊥ c)", "relative_intensity": 100, "raman_active": false, "kinetic_energy": "O 79%"}, {"frequency_cm-1": 416, "symmetry": "Au (∥ c)", "relative_intensity": 72, "raman_active": false, "kinetic_energy": "O 71%, Te 23%"}, {"frequency_cm-1": 422, "symmetry": "Eg", "relative_intensity": null, "raman_active": true, "kinetic_energy": "O 99%"}, {"frequency_cm-1": 463, "symmetry": "Ag", "relative_intensity": null, "raman_active": true, "kinetic_energy": "O 95%"}, {"frequency_cm-1": 549, "symmetry": "Eg", "relative_intensity": null, "raman_active": true, "kinetic_energy": "O 99%", "motion": "stretches Te–O"}, {"frequency_cm-1": 550, "symmetry": "Eu (⊥ c)", "relative_intensity": 98, "raman_active": false, "kinetic_energy": "O 90%", "motion": "stretches Te–O"}, {"frequency_cm-1": 566, "symmetry": "Au (∥ c)", "relative_intensity": 16, "raman_active": false, "kinetic_energy": "O 94%", "motion": "stretches Te–O"}, {"frequency_cm-1": 633, "symmetry": "Ag", "relative_intensity": null, "raman_active": true, "kinetic_energy": "O 100%", "motion": "stretches Te–O"}]}, "structure": {"cell": {"a": 10.262, "c": 6.113}, "sites": [["Ag", "18f", 0.0878, 0.277, 0.6272], ["Te", "3a", 0, 0, 0], ["O", "18f", 0.0869, 0.1768, 0.1897]], "relaxed_in": "r²SCAN", "starting_structure": "a guess, made by putting other elements into another crystal's structure, and relaxing or resizing it with learned potentials"}, "ground_state": {"method": "r²SCAN", "program": "dft", "energy_above_hull_meV_per_atom": 0, "magnetic_order": "none"}, "notes_on_the_results": {"notes": ["The second strongest line, at 550 cm⁻¹, is 98% as strong as the strongest, so a small error could make them change places.", "The Born charges, as means over directions and each element's atoms, are 1.20 for Ag, 5.26 for Te and −2.08 for O. A line's dipole needn't follow from the mean Born charges, since their principal values run from 0.83 to 1.77 for Ag and from −2.80 to −1.62 for O.", "The remaining notes are on the crystal's structure and ground state.", "The crystal's relaxation moved far from the starting structure."]}, "run_times": {"this_property": ["r²SCAN DFPT Γ-point phonons, permittivity and Born charges with their ground state (13 atoms, 5×5×5 k-mesh, further k-points of its own for the field's response): 64 s on 16 vCPUs (AMD EPYC)."]}}